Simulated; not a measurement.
{"series": "Grain boundaries in Ge (diamond): the misorientation of the (113) twin, on other planes through [1-10]", "what_changes": "the plane's inclination to (113)", "about": "These values are gathered from the members' own records, and the series may have further members that aren't given here. A pair of members is compared in the methods that have both. The methods disagree on it if two put it in opposite orders, each by more than any stated margin, and it's otherwise too close to tell if one is within that margin. Signs are counted likewise. A percentage is null where the mean size is within the margin. Agreement between methods doesn't show that they're right.", "quantities": [{"quantity": "the boundary's energy, in J/m²", "methods_and_checks": ["DFT at 0 K in the DFT code, on the lowest form that a search with potentials found, but for any that was set aside. r²SCAN relaxed it, and HSE06 and PBEsol are single points, scaled to their own bulk volumes. The parted faces keep the boundary's repeat, with no larger reconstruction, and may keep part of the boundary. A larger repeat or a further search may find a weaker cut. Our energies of semiconductors' boundaries have no lab check, as we found no usable measurement in Si or Ge."], "members": [{"member": "0.0°, Σ11 (113)[1-10] symmetric tilt boundary", "r²SCAN": 0.406, "HSE06": 0.378, "PBEsol": 0.345}, {"member": "70.5°, Σ11 (77-1)/(-5-57)[1-10] asymmetric tilt boundary", "note": "Few or none of the search's random starts led straight to this form, so a lower one may well exist. The grains are distorted even in their middles (an atom's neighbours lie up to 0.20 Å from their places), so the two boundaries interact. ", "r²SCAN": 0.529, "HSE06": 0.523, "PBEsol": 0.452}, {"member": "90.0°, Σ11 (332)[1-10] symmetric tilt boundary", "note": "The grains are distorted even in their middles (an atom's neighbours lie up to 0.19 Å from their places), so the two boundaries interact. ", "r²SCAN": 0.363, "HSE06": 0.363, "PBEsol": 0.304}], "agreement": {"margin": 0.02, "all methods": {"on_each_member's_sign": {"agree": 3, "disagree": 0}, "on_each_pair's_order": {"agree": 2, "disagree": 0, "too_close_to_tell": 1}}, "HSE06 against r²SCAN": {"on_each_member's_sign": {"agree": 3, "disagree": 0}, "on_each_pair's_order": {"agree": 2, "disagree": 0, "too_close_to_tell": 1}, "mean_difference": -0.0113, "mean_absolute_difference_as_percent_of_the_mean_size": 2.6, "mean_absolute_difference_in_changes_between_members_as_percent_of_their_mean_size": 16.9}, "PBEsol against r²SCAN": {"on_each_member's_sign": {"agree": 3, "disagree": 0}, "on_each_pair's_order": {"agree": 3, "disagree": 0}, "mean_difference": -0.0657, "mean_absolute_difference_as_percent_of_the_mean_size": 15.2, "mean_absolute_difference_in_changes_between_members_as_percent_of_their_mean_size": 10.8}}}, {"quantity": "the work of separation, in J/m²", "methods_and_checks": ["DFT at 0 K in the DFT code, on the lowest form that a search with potentials found, but for any that was set aside. r²SCAN relaxed it, and HSE06 and PBEsol are single points, scaled to their own bulk volumes. The parted faces keep the boundary's repeat, with no larger reconstruction, and may keep part of the boundary. A larger repeat or a further search may find a weaker cut. Our energies of semiconductors' boundaries have no lab check, as we found no usable measurement in Si or Ge."], "members": [{"member": "0.0°, Σ11 (113)[1-10] symmetric tilt boundary", "r²SCAN": 2.06, "HSE06": 2.04, "PBEsol": 1.89}, {"member": "70.5°, Σ11 (77-1)/(-5-57)[1-10] asymmetric tilt boundary", "note": "Few or none of the search's random starts led straight to this form, so a lower one may well exist. The grains are distorted even in their middles (an atom's neighbours lie up to 0.20 Å from their places), so the two boundaries interact. ", "r²SCAN": 1.93, "HSE06": 1.94, "PBEsol": 1.72}, {"member": "90.0°, Σ11 (332)[1-10] symmetric tilt boundary", "note": "The grains are distorted even in their middles (an atom's neighbours lie up to 0.19 Å from their places), so the two boundaries interact. ", "r²SCAN": 2.08, "HSE06": 2.1, "PBEsol": 1.89}], "agreement": {"margin": 0.04, "all methods": {"on_each_member's_sign": {"agree": 3, "disagree": 0}, "on_each_pair's_order": {"agree": 2, "disagree": 0, "too_close_to_tell": 1}}, "HSE06 against r²SCAN": {"on_each_member's_sign": {"agree": 3, "disagree": 0}, "on_each_pair's_order": {"agree": 2, "disagree": 0, "too_close_to_tell": 1}, "mean_difference": 0.00333, "mean_absolute_difference_as_percent_of_the_mean_size": 0.8, "mean_absolute_difference_in_changes_between_members_as_percent_of_their_mean_size": 26.7}, "PBEsol against r²SCAN": {"on_each_member's_sign": {"agree": 3, "disagree": 0}, "on_each_pair's_order": {"agree": 2, "disagree": 0, "too_close_to_tell": 1}, "mean_difference": -0.19, "mean_absolute_difference_as_percent_of_the_mean_size": 9.4, "mean_absolute_difference_in_changes_between_members_as_percent_of_their_mean_size": 26.7}}}, {"quantity": "the excess volume, in Å³/Å²", "methods_and_checks": ["DFT at 0 K in the DFT code, on the lowest form that a search with potentials found, but for any that was set aside. r²SCAN relaxed it, and HSE06 and PBEsol are single points, scaled to their own bulk volumes. The parted faces keep the boundary's repeat, with no larger reconstruction, and may keep part of the boundary. A larger repeat or a further search may find a weaker cut. Our energies of semiconductors' boundaries have no lab check, as we found no usable measurement in Si or Ge."], "members": [{"member": "0.0°, Σ11 (113)[1-10] symmetric tilt boundary", "r²SCAN": 0.55}, {"member": "70.5°, Σ11 (77-1)/(-5-57)[1-10] asymmetric tilt boundary", "note": "Few or none of the search's random starts led straight to this form, so a lower one may well exist. The grains are distorted even in their middles (an atom's neighbours lie up to 0.20 Å from their places), so the two boundaries interact. ", "r²SCAN": 0.13}, {"member": "90.0°, Σ11 (332)[1-10] symmetric tilt boundary", "note": "The grains are distorted even in their middles (an atom's neighbours lie up to 0.19 Å from their places), so the two boundaries interact. ", "r²SCAN": 0.04}]}]}